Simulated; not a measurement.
{"series": "The slip by 1/2[1 -1 0] on (1 1 1) in L1₂ Al3Sc, by biaxial strain", "what_changes": "the biaxial strain", "about": "These values are gathered from the members' own records, and the series may have further members that aren't given here. A pair of members is compared in the methods that have both. The methods disagree on it if two put it in opposite orders, each by more than any stated margin, and it's otherwise too close to tell if one is within that margin. Signs are counted likewise. A percentage is null where the mean size is within the margin. Agreement between methods doesn't show that they're right.", "quantities": [{"quantity": "the highest energy on the straight path, in mJ/m²", "methods_and_checks": [{"for": ["−2% of biaxial strain", "+2% of biaxial strain"], "about": "r²SCAN relaxed a member in the DFT code, with plane waves and PAW, and any other functional is a single point on that structure, scaled to its own volume but for HSE06 and TASK. The strain lies in the fault's plane, and the crystal is free along the normal. The energy of slip hasn't been checked against measurements. The effect of strain or of carriers hasn't been checked against measurements."}, {"for": ["none"], "about": "r²SCAN relaxed a member in the DFT code, with plane waves and PAW, and any other functional is a single point on that structure, scaled to its own volume but for HSE06 and TASK. The energy of slip hasn't been checked against measurements."}], "members": [{"member": "−2% of biaxial strain", "r2SCAN": 1054.0, "PBEsol": 978.0, "RPBE": 855.0, "LDA": 1036.0}, {"member": "none", "r2SCAN": 1042.0, "PBEsol": 965.0, "RPBE": 847.0, "LDA": 1021.0}, {"member": "+2% of biaxial strain", "r2SCAN": 1037.0, "PBEsol": 962.0, "RPBE": 848.0, "LDA": 1015.0}], "agreement": {"margin": 5.0, "all methods": {"on_each_member's_sign": {"agree": 3, "disagree": 0}, "on_each_pair's_order": {"agree": 2, "disagree": 0, "too_close_to_tell": 1}}, "PBEsol against r2SCAN": {"on_each_member's_sign": {"agree": 3, "disagree": 0}, "on_each_pair's_order": {"agree": 2, "disagree": 0, "too_close_to_tell": 1}, "mean_difference": -76.0, "mean_absolute_difference_as_percent_of_the_mean_size": 7.3, "mean_absolute_difference_in_changes_between_members_as_percent_of_their_mean_size": 11.8}, "RPBE against r2SCAN": {"on_each_member's_sign": {"agree": 3, "disagree": 0}, "on_each_pair's_order": {"agree": 2, "disagree": 0, "too_close_to_tell": 1}, "mean_difference": -194.0, "mean_absolute_difference_as_percent_of_the_mean_size": 18.6, "mean_absolute_difference_in_changes_between_members_as_percent_of_their_mean_size": 58.8}, "LDA against r2SCAN": {"on_each_member's_sign": {"agree": 3, "disagree": 0}, "on_each_pair's_order": {"agree": 2, "disagree": 0, "too_close_to_tell": 1}, "mean_difference": -20.3, "mean_absolute_difference_as_percent_of_the_mean_size": 1.9, "mean_absolute_difference_in_changes_between_members_as_percent_of_their_mean_size": 23.5}}}, {"quantity": "the highest energy on the path that relaxes sideways, in mJ/m²", "methods_and_checks": [{"for": ["−2% of biaxial strain", "+2% of biaxial strain"], "about": "r²SCAN relaxed a member in the DFT code, with plane waves and PAW, and any other functional is a single point on that structure, scaled to its own volume but for HSE06 and TASK. The strain lies in the fault's plane, and the crystal is free along the normal. The energy of slip hasn't been checked against measurements. The effect of strain or of carriers hasn't been checked against measurements."}, {"for": ["none"], "about": "r²SCAN relaxed a member in the DFT code, with plane waves and PAW, and any other functional is a single point on that structure, scaled to its own volume but for HSE06 and TASK. The energy of slip hasn't been checked against measurements."}], "members": [{"member": "−2% of biaxial strain", "r2SCAN": 751.0, "PBEsol": 697.0, "RPBE": 607.0, "LDA": 749.0}, {"member": "none", "r2SCAN": 731.0, "PBEsol": 675.0, "RPBE": 593.0, "LDA": 724.0}, {"member": "+2% of biaxial strain", "r2SCAN": 718.0, "PBEsol": 664.0, "RPBE": 587.0, "LDA": 710.0}], "agreement": {"margin": 5.0, "all methods": {"on_each_member's_sign": {"agree": 3, "disagree": 0}, "on_each_pair's_order": {"agree": 3, "disagree": 0}}, "PBEsol against r2SCAN": {"on_each_member's_sign": {"agree": 3, "disagree": 0}, "on_each_pair's_order": {"agree": 3, "disagree": 0}, "mean_difference": -54.7, "mean_absolute_difference_as_percent_of_the_mean_size": 7.5, "mean_absolute_difference_in_changes_between_members_as_percent_of_their_mean_size": 6.1}, "RPBE against r2SCAN": {"on_each_member's_sign": {"agree": 3, "disagree": 0}, "on_each_pair's_order": {"agree": 3, "disagree": 0}, "mean_difference": -138.0, "mean_absolute_difference_as_percent_of_the_mean_size": 18.8, "mean_absolute_difference_in_changes_between_members_as_percent_of_their_mean_size": 39.4}, "LDA against r2SCAN": {"on_each_member's_sign": {"agree": 3, "disagree": 0}, "on_each_pair's_order": {"agree": 3, "disagree": 0}, "mean_difference": -5.67, "mean_absolute_difference_as_percent_of_the_mean_size": 0.8, "mean_absolute_difference_in_changes_between_members_as_percent_of_their_mean_size": 18.2}}}]}